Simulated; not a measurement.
{"material": "P4₂/mnm TaO₂(110) on P4₂/mnm TiO₂(100)", "family": "metals on semiconductors and insulators", "design": {"substrate": "TiO2", "film": "TaO2", "fit": 1}, "method": "One abrupt interface between two stoichiometric slabs in vacuum, at 0 K, with the film strained to the substrate. Indices are on the axes of each space group's standard setting. Each crystal was relaxed beforehand in r²SCAN+rVV10 in VASP. The learned potential PET-MAD ranked its faces and endings, and with D3 chose the arrangement, and but for magnetic metals and some other magnets set the film's thinning and inner displacements and each slab's far face, which DFT holds as they are. r²SCAN+rVV10 in our DFT code (PAW, 480 eV, dipole correction) relaxed up to 6 Å on each side of the interface, and the same atoms of each slab alone, for up to three pairs of endings. The values are those of the pair with the highest work of separation less the cost of its two cuts, which is the potential's. That pair's bare film is then compared, by its shape, with a table, made once beforehand, of the substrates that this library's calculations relaxed for the same cut of its face. Here the most like of them lies clearly above the lowest in a cell that tiles this one, of those with no more paired anions. So the film is also started from that lowest slab, strained to fit, and relaxed and run in the same way as the search's. It ends 0.33 J/m² lower, so the work of separation, the film's bare levels and the dipole are that film's. Band edges are those of the unstrained bulk crystals in HSE06, plus any spin–orbit shift, lined up by the atoms' potentials in each slab's middle, and followed to the interface along any field there.", "check_against_measurements": {"summary": "The barriers were compared with published measurements on 249 pairs, whatever face was measured and with a pair's two barriers related by its measured gap, and were 0.45 eV off for electrons and 0.53 for holes (root mean square), with the largest misses on wide gaps. Their differences between two substrates under one metal beat predicting none, though for electrons only narrowly without the gaps of over 5 eV, but those between two metals on one substrate didn't: they were 0.44 eV off against 0.38, though 70% of those measured at 0.2 eV or more had the right sign. The works were compared with those of 62 pairs, mostly from liquid drops on ceramics or glass and then raised by 28% (the median by which the solid metals' calculated surface energies exceed their liquids' measured surface tensions), and were 0.76 J/m² too high on average, most of all on nitrides, SiC and diamond, and their differences were worse than predicting none (1.04 against 0.54 J/m²). The dipole is unchecked. Where two metals' barriers were calculated to differ by 0.65 eV or more, the measured difference was typically a third of that, so a ranking of metals is the calculation's, and may not hold in real contacts. The 25 electron barriers that were calculated at 0.6 eV or less, with 1.5 eV or more for holes, were 0.5 eV too low on average. About a fifth of the library was added after this comparison: most of its magnets, ordered alloys and semimetals, every crystal of over 24 atoms, and those with Pr, Nd or a noble gas. Eleven electron barriers with those metals, seven of them Cr's, were then 0.77 eV off, or 0.43 without Cr on BN, which was 2.2 eV too low. Three more were stopped unfinished.", "properties": {"electron barrier": {"bar": "missed, with an error in a change of substrate of 0.63 eV, against a bar of 0.40 and 1.31 for predicting no change", "least_change_taken_as_resolved": "0.65 eV"}, "hole barrier": {"bar": "missed, with an error in a change of substrate of 0.80 eV, against a bar of 0.40 and 1.71 for predicting no change", "least_change_taken_as_resolved": "0.8 eV"}}, "failed": {"a barrier's change between two metals on one substrate": "an error of 0.44 eV, against a bar of 0.40 and 0.38 for predicting no change", "work of separation": "an error in a change of 1.04 J/m², against a bar of 0.45 and 0.54 for predicting no change"}}, "warnings": ["Nothing tests how far the two crystals would react in time, or whether this interface could be grown. Other faces, endings or oxygen contents can give very different values."], "caution": "Some of these results are doubtful; see the notes after them.", "substrate": {"formula": "TiO2", "space_group": "P4_2/mnm", "lattice_lengths_A": [4.587, 4.587, 2.957], "face": "(100)", "cells_in_the_ending": 1, "outer_planes_before_relaxing": "O, Ti at 0.9 Å, O at 1.8 Å, O at 2.3 Å", "on_the_relaxed_bare_face": "each element's outermost atom lies at a depth of 0.0 Å for O and 1.0 Å for Ti", "hse06_gap_eV": 3.37, "r2scan_rvv10_gap_without_spin_orbit_coupling_eV": 2.21, "spin_orbit_coupling_included": false, "bare_ionisation_energy_eV": 8.38, "bare_electron_affinity_eV": 5.0}, "film": {"formula": "TaO2", "space_group": "P4_2/mnm", "lattice_lengths_A": [4.948, 4.948, 2.853], "face": "(110)", "cells_in_the_ending": 1, "outer_planes_before_relaxing": "O, Ta₂O₂ at 1.5 Å", "on_the_relaxed_bare_face": "each element's outermost atom lies at a depth of 0.0 Å for O and 1.2 Å for Ta", "note": "The lattice lengths are the unstrained crystal's, and the bare levels the strained film's.", "bare_work_function_eV": 3.96}, "fit": "2 cells of TaO₂(110) on 3 of TiO₂(100), with [001] along [001], in 40.7 Å² and 120 atoms; the film is strained by +3.6% and −1.7% in the plane and −1.6% along its normal", "values": {"electron_barrier_eV": 0.47, "hole_barrier_eV": 2.9, "work_of_separation_J_per_m2": 1.35, "shortest_distance_across_A": 1.91, "interface_dipole_eV": -1.52}, "standard_errors": {"electron_barrier_eV": 0.2, "hole_barrier_eV": 0.2, "interface_dipole_eV": 0.2}, "definitions": {"electron_barrier_eV": "The substrate's conduction edge less the Fermi level.", "hole_barrier_eV": "The Fermi level less the substrate's valence edge.", "work_of_separation_J_per_m2": "The energy to part the interface into two relaxed slabs, with the film still strained.", "shortest_distance_across_A": "The shortest distance between an atom of the substrate and one of the film.", "interface_dipole_eV": "How far joining raises the film's levels against the substrate's, from where a common vacuum level puts them.", "standard_errors": "Rough allowances for tied endings, a field in a slab, charge in r²SCAN's bands or a semimetal's gap on the k-mesh. They aren't statistical, and leave out the method's own error."}, "search": ["the learned potential PET-MAD, with D3's dispersion, relaxed 32 placings, and has a work of separation of 2.06 J/m² for this one, against its own bare slabs", "TiO₂ ends, before relaxing and in one cell of its face, in O, Ti at 0.9 Å, O at 1.8 Å, O at 2.3 Å", "TaO₂ ends, before relaxing and in one cell of its face, in O, Ta₂O₂ at 1.5 Å"], "other_endings": [], "bonding": "shortest distance across 1.91 Å (Ta–O, the film's atom first); contacts within 1.17 times their covalent radii and 0.7 Å of both atoms' shortest: Ta–O 7.4 per nm² at 1.91–1.99 Å, O–Ti 4.9 per nm² at 2.09–2.12 Å", "structure": {"cell_A": [[2.957, 0.0, 0.0], [0.0, 13.762, 0.0], [0.0, 0.0, 44.8]], "symbols": "O Ti O O Ti O O Ti O O Ti O O Ti O O Ti O O Ti O O Ti O O Ti O O Ti O O Ti O O Ti O O Ti O O Ti O O Ti O O Ti O O Ti O O Ti O O Ti O O Ti O O Ti O O Ti O O Ti O O Ti O O Ta Ta O O O O Ta Ta O O O O Ta Ta O O O O Ta Ta O O O O Ta Ta O O O O Ta Ta O O O O Ta Ta O O O O Ta Ta O O O", "substrate_atoms": 72, "positions_from_the_learned_potential_A": [[2.96, 1.71, 6.55], [1.48, 2.21, 7.52], [0.0, 3.41, 8.31], [1.48, 1.0, 8.89], [2.95, 13.73, 9.77], [1.48, 3.74, 10.66], [0.0, 1.45, 11.18], [1.48, 2.29, 12.08], [0.0, 3.19, 12.98], [1.48, 0.9, 13.48], [0.0, 0.0, 14.37], [1.48, 3.69, 15.27], [0.0, 1.4, 15.77], [1.48, 2.29, 16.67], [0.0, 3.19, 17.57], [1.48, 0.9, 18.06], [0.0, 0.0, 18.96], [1.49, 3.67, 19.97], [0.02, 1.35, 20.49], [1.49, 2.29, 21.25], [0.07, 3.14, 22.37], [1.37, 0.83, 22.91], [2.81, 13.71, 23.57], [2.01, 4.54, 24.75], [2.96, 6.3, 6.55], [1.48, 6.8, 7.52], [0.0, 8.0, 8.31], [1.48, 5.59, 8.89], [2.95, 4.55, 9.77], [1.48, 8.33, 10.66], [0.0, 6.04, 11.18], [1.48, 6.88, 12.08], [0.0, 7.78, 12.98], [1.48, 5.49, 13.48], [0.0, 4.59, 14.37], [1.48, 8.28, 15.27], [0.0, 5.98, 15.77], [1.48, 6.88, 16.67], [0.0, 7.78, 17.57], [1.48, 5.49, 18.06], [0.0, 4.59, 18.96], [1.48, 8.3, 19.86], [0.02, 6.01, 20.32], [1.47, 6.93, 21.15], [2.95, 7.83, 22.11], [1.74, 5.56, 22.55], [0.29, 4.66, 23.33], [1.23, 8.02, 24.47], [2.96, 10.89, 6.55], [1.48, 11.39, 7.52], [0.0, 12.59, 8.31], [1.48, 10.18, 8.89], [2.95, 9.14, 9.77], [1.48, 12.91, 10.66], [0.0, 10.62, 11.18], [1.48, 11.47, 12.08], [0.0, 12.37, 12.98], [1.48, 10.07, 13.48], [0.0, 9.18, 14.37], [1.48, 12.86, 15.27], [0.0, 10.57, 15.77], [1.48, 11.47, 16.67], [0.0, 12.37, 17.57], [1.48, 10.07, 18.06], [0.0, 9.18, 18.96], [1.46, 12.85, 19.91], [2.91, 10.53, 20.46], [1.42, 11.48, 21.27], [2.9, 12.39, 22.2], [1.32, 10.11, 22.87], [2.81, 9.07, 23.52], [2.43, 12.36, 24.78], [2.5, 5.01, 38.25], [2.51, 1.56, 36.72], [1.03, 5.0, 37.05], [1.03, 2.92, 37.18], [1.03, 0.19, 37.15], [2.5, 5.0, 35.58], [2.49, 1.58, 34.87], [2.5, 5.01, 33.48], [1.02, 1.57, 33.39], [1.02, 13.34, 33.52], [1.02, 3.57, 33.51], [2.5, 1.57, 32.01], [2.5, 5.01, 31.44], [2.51, 1.56, 30.0], [1.0, 5.0, 30.03], [1.03, 2.99, 30.01], [1.03, 0.15, 30.14], [2.46, 5.0, 28.62], [2.55, 1.41, 28.03], [2.42, 4.97, 26.62], [1.09, 1.46, 26.61], [1.05, 13.15, 26.82], [0.92, 3.43, 26.77], [2.59, 1.24, 25.27], [2.5, 11.89, 38.25], [2.51, 8.44, 36.72], [1.03, 11.88, 37.05], [1.03, 9.8, 37.18], [1.03, 7.08, 37.15], [2.5, 11.88, 35.58], [2.49, 8.46, 34.87], [2.5, 11.89, 33.48], [1.02, 8.45, 33.39], [1.02, 6.45, 33.52], [1.02, 10.45, 33.51], [2.5, 8.45, 32.01], [2.5, 11.9, 31.44], [2.51, 8.45, 29.87], [1.03, 11.89, 30.04], [1.03, 9.88, 30.02], [1.03, 7.01, 30.03], [2.51, 12.03, 28.74], [2.54, 8.38, 27.92], [2.56, 11.74, 26.56], [1.11, 8.55, 26.37], [0.93, 6.44, 26.57], [1.09, 10.56, 27.21], [2.63, 9.81, 25.45]], "relaxed_positions_A": [[2.96, 1.71, 6.55], [1.48, 2.21, 7.52], [0.0, 3.41, 8.31], [1.48, 1.0, 8.89], [2.95, 13.73, 9.77], [1.48, 3.74, 10.66], [0.0, 1.45, 11.18], [1.48, 2.29, 12.08], [0.0, 3.19, 12.98], [1.48, 0.9, 13.48], [0.0, 0.0, 14.37], [1.48, 3.69, 15.27], [0.0, 1.4, 15.77], [1.48, 2.29, 16.67], [0.0, 3.19, 17.57], [1.48, 0.9, 18.06], [0.0, 0.0, 18.96], [1.49, 3.66, 19.96], [0.02, 1.34, 20.48], [1.52, 2.29, 21.25], [0.06, 3.13, 22.37], [1.4, 0.82, 22.88], [2.84, 13.71, 23.58], [1.97, 4.55, 24.76], [2.96, 6.3, 6.55], [1.48, 6.8, 7.52], [0.0, 8.0, 8.31], [1.48, 5.59, 8.89], [2.95, 4.55, 9.77], [1.48, 8.33, 10.66], [0.0, 6.04, 11.18], [1.48, 6.88, 12.08], [0.0, 7.78, 12.98], [1.48, 5.49, 13.48], [0.0, 4.59, 14.37], [1.48, 8.28, 15.27], [0.0, 5.98, 15.77], [1.48, 6.88, 16.67], [0.0, 7.78, 17.57], [1.48, 5.49, 18.06], [0.0, 4.59, 18.96], [1.48, 8.28, 19.84], [0.02, 6.0, 20.32], [1.46, 6.92, 21.15], [2.94, 7.83, 22.11], [1.72, 5.56, 22.55], [0.28, 4.66, 23.34], [1.21, 7.99, 24.48], [2.96, 10.89, 6.55], [1.48, 11.39, 7.52], [0.0, 12.59, 8.31], [1.48, 10.18, 8.89], [2.95, 9.14, 9.77], [1.48, 12.91, 10.66], [0.0, 10.62, 11.18], [1.48, 11.47, 12.08], [0.0, 12.37, 12.98], [1.48, 10.07, 13.48], [0.0, 9.18, 14.37], [1.48, 12.86, 15.27], [0.0, 10.57, 15.77], [1.48, 11.47, 16.67], [0.0, 12.37, 17.57], [1.48, 10.07, 18.06], [0.0, 9.18, 18.96], [1.47, 12.83, 19.89], [2.92, 10.52, 20.45], [1.42, 11.48, 21.26], [2.92, 12.39, 22.19], [1.33, 10.09, 22.89], [2.85, 9.06, 23.53], [2.37, 12.38, 24.76], [2.48, 5.01, 38.3], [2.49, 1.55, 36.77], [1.01, 4.99, 37.09], [1.01, 2.91, 37.23], [1.01, 0.19, 37.2], [2.48, 4.99, 35.62], [2.47, 1.57, 34.91], [2.48, 5.0, 33.52], [1.0, 1.56, 33.44], [1.0, 13.33, 33.56], [1.0, 3.56, 33.55], [2.48, 1.56, 32.05], [2.48, 5.01, 31.48], [2.49, 1.56, 30.04], [0.97, 5.01, 30.05], [1.01, 3.0, 30.03], [1.01, 0.14, 30.15], [2.42, 4.98, 28.61], [2.54, 1.41, 28.07], [2.46, 4.92, 26.62], [1.09, 1.41, 26.62], [1.03, 13.13, 26.8], [0.91, 3.4, 26.78], [2.58, 1.25, 25.24], [2.48, 11.89, 38.3], [2.49, 8.44, 36.77], [1.01, 11.87, 37.09], [1.01, 9.79, 37.23], [1.01, 7.07, 37.2], [2.48, 11.87, 35.62], [2.47, 8.45, 34.91], [2.48, 11.88, 33.52], [1.0, 8.44, 33.44], [1.0, 6.45, 33.56], [1.0, 10.44, 33.55], [2.48, 8.44, 32.05], [2.48, 11.89, 31.48], [2.5, 8.45, 29.91], [1.01, 11.9, 30.04], [1.02, 9.89, 30.04], [1.02, 7.01, 30.05], [2.49, 12.01, 28.69], [2.53, 8.38, 27.95], [2.54, 11.69, 26.54], [1.1, 8.52, 26.39], [0.94, 6.36, 26.58], [1.08, 10.56, 27.2], [2.62, 9.82, 25.46]], "largest_force_eV_per_A": 0.06}, "notes_on_the_results": {"known_limit": "Against measurements of liquid metals on crystals with a gap, this method's works of separation did worse than predicting no change. They are those of ideal, clean faces, and can be many times the measured ones, above all on diamond, SiC and nitrides. A slab of a rutile whose metal atoms tend to pair can relax into the paired form, as MoO₂'s did throughout in one case.", "warnings": ["The Fermi level has reached r²SCAN's own conduction band, whose carriers hold it back, so the barriers are less sure. The edges are read just behind the relaxed atoms.", "The joined cell has rearranged, moving an atom of O in TaO₂ by 1.4 Å, and another search could end elsewhere.", "The crystals have begun to react or mix, and the values include that. These atoms have lost at least half of their shortest bonds to their own crystal, and are bonded to the other: 1 O of TiO₂ (from Ti to Ta).", "Alone, the slab of TaO₂ has rearranged, moving an atom of O by 1.4 Å. Its bare levels are that slab's, and the work is measured against it.", "The joined cell is the search's own, and wasn't started again from the lower bare film, so it may not be the lowest. A lower one would have a higher work, and could have another line-up and dipole.", "The comparison with measurements had each search's own bare slabs and joined cell, so it doesn't test a work that is found this way."]}, "run_times": ["structure search with the learned potential PET-MAD and D3 (120 atoms): 273 s on 16 vCPUs (AMD EPYC).", "r²SCAN+rVV10 potentials and edges of a bulk crystal in our DFT code (6 atoms): 4 s on 16 vCPUs (AMD EPYC).", "HSE06 band edges of a bulk crystal in our DFT code (6 atoms): 6 s on 16 vCPUs (AMD EPYC).", "r²SCAN+rVV10 relaxation of a slab in our DFT code, 3 runs (48 to 120 atoms): 70 to 355 s each on 16 vCPUs (AMD EPYC, Intel Xeon).", "r²SCAN+rVV10 single point of a slab in our DFT code, 3 runs (48 to 120 atoms): 45 to 398 s each on 16 vCPUs (AMD EPYC, Intel Xeon).", "r²SCAN+rVV10 relaxation of the film that starts from the table's slab in our DFT code (48 atoms): 457 s on 16 vCPUs (Intel Xeon).", "r²SCAN+rVV10 single point of the film that starts from the table's slab in our DFT code (48 atoms): 34 s on 16 vCPUs (Intel Xeon).", "HSE06 band edges of TiO₂, at listed points and over the zone, in our DFT code (6 atoms): 10 s on 16 vCPUs (AMD EPYC)."]}